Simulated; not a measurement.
{"property": "local vibrational modes of a defect", "host": "β-Si₃N₄", "formula": "Si3N4", "defect": "C on a site of N paired with an interstitial H", "symbol": "C_N–H_i", "charge": "0", "space_group_of_the_host": "P6_3/m", "series": ["Local modes of an interstitial H paired with another defect, in β-Si₃N₄", "Local modes of C_N–H_i in β-Si₃N₄, by charge", "Local modes of C_N–H_i(0) across hosts"], "method": "Every value is calculated by DFT, and not measured, in the plane-wave PAW program VASP 6.6.1, and is in the meta-GGA r²SCAN unless it's under another method's name. The cell has 84 sites, on the lattice of r²SCAN in our DFT code, with one mean-value k-point, a cutoff of 500 eV and the PAW files C_GW_new, H_GW, N_GW_new and Si. Each run began with a rough one in PBEsol. The form and spin that it starts from were the lowest at this charge in HSE06, in a search of many sites, shapes and spins in our DFT code, on an earlier build, in which this charge is stable for some Fermi levels. That leaves out states whose carrier spreads into the host's bands. Such a search misses a lower form in about 4% of cases. r²SCAN relaxed that start, and moved each light atom (H#2 and C#1) by ±0.02 Å along three axes. The other force constants began as the perfect supercell's in r²SCAN, with guessed springs for new bonds. Those that a local mode needs were then calculated, by further moves along it, until at least 95% of it lay along calculated moves. That analysis is by our own code. To compare methods, the screened hybrid HSE06 and the GGAs PBEsol and RPBE were each set to relax the defect in that cell, and to move it there along the highest of those modes, up to three (only the highest of a degenerate set), allowing for a small change in their shape. All keep that one lattice. Each method's own would change its values. A stretch's anharmonic levels solve Schrödinger's equation on r²SCAN's curve along that mode alone. That leaves out its coupling to bends, rotation and the neighbours' own motion, which matters most for H between two atoms or in a strong hydrogen bond. There is no dispersion term, spin–orbit coupling, temperature or zero-point expansion of the lattice.", "lab_check": "For modes of H, r²SCAN passed a check against 43 measured lines, mostly stretches, in Si, Ge, III–V and II–VI compounds and oxides. Taking the anharmonic fundamental where one is given, it was 3.3% off on average and 12% at worst, and its changes between defects in one host were 15% off, with the right sign in all 61 that were over 3%. Ten of those stretches have only a harmonic value, which was 5% too high on average. With the same anharmonic shifts, HSE06 was about 4% off (mostly too high), PBEsol 6% (mostly too low) and RPBE 3%. For modes of heavier atoms, r²SCAN passed a check against 45 measured lines in semiconductors, with none in an oxide. It found no mode for one. Its harmonic values of the rest were 2.0% off on average and 9% at worst, and its changes between defects in one host were 8% off, with the right sign in 269 of the 270 that were over 3%. HSE06 was about 2% off, and PBEsol and RPBE 3 to 4% too low. Over both H and heavier atoms, 45 isotope shifts were 4.6% off. Most of the measured lines were read in abstracts, reviews and tables, and no mode in a gap of the host's bands was among them.", "known_error": "In 95 defects in oxides, nitrides and other crystals with wide gaps, a cell of about twice this size changed local modes by 0.5% on average and 2.6% at most, but for one that relaxed otherwise. A 2×2×2 k-mesh changed those of about 120 defects by 0.2% on average and 3% at most. Harder PAW files at 950 eV changed 115 defects' modes by 0.5% on average and 7% at most. Moving every atom changed three defects' by at most 0.2%. A mode near a band's edge can count as local in one cell and not in another, and one can be missed if it's weakly localised, above all in a gap, or if it lies mostly on a displaced neighbour. Under 1,000 cm⁻¹ HSE06's values, which come from its forces, are now and then rough. ", "definitions": "A local mode here lies outside the perfect crystal's phonon bands (over 1% above their top, or in a gap and 2.5% clear of them), and has at least 30% of its kinetic energy on the light atoms and their neighbours. The defect's other atoms may have modes of their own, which are given apart, and only where they were calculated and lie over 2% above the bands. The point group is that of the atoms within about 3 Å of the defect, to 0.05 Å. Modes that it makes degenerate are given as one, at their mean, since the cell's shape and its k-points can split them, and can lower the point group too. Wavenumbers are harmonic unless they're called anharmonic, and are for each element's commonest isotope. Whether a mode shows in infrared absorption or Raman scattering isn't calculated. A light atom's force constants and own wavenumbers are with every other atom held, along its three principal axes, and aren't lines of a spectrum. Its quartiles are those of the wavenumbers among which its kinetic energy along that axis is shared once all atoms move. Inside the host's bands these are rough, since they rest mostly on the perfect crystal's force constants, and are no sharp lines. A small v is a vacancy.", "structure_in_r²SCAN": {"shape": "One C lies on a 3-fold site of N, with 1 H at 1.11 Å and 3 Si at 1.82 Å. One H lies between the sites, with 1 C at 1.11 Å, 3 Si at 2.14 to 2.27 Å and 2 N at 2.54 Å. Those two atoms are 1.11 Å apart.", "point_group": "Cs", "atoms_Å": {"C#1": "0.000 0.000 0.000", "H#2": "0.574 0.947 0.000", "Si#3": "1.536 -0.968 0.002", "Si#4": "-0.989 0.286 1.502", "Si#5": "-0.990 0.289 -1.502"}, "largest_force_left_eV/Å": 0.009}, "electrons_in_r²SCAN": {"net_spin_μB": 0, "least_gap_within_one_spin_at_the_k_point_eV": 5.52, "energies_of_other_net_spins_above_it_unrelaxed_eV": {"2 μB": 5.53}}, "top_of_the_host's_phonon_bands_in_r²SCAN": "1121 cm⁻¹, from the force constants of a perfect cell of 168 sites. Those lack the long-range field of the longest longitudinal optical waves, which may lie higher, or in a gap. Without that field a gap among the optical bands can also close, and a mode in it then isn't listed.", "local_modes": [{"r²SCAN_wavenumber_cm⁻¹": 2929, "degeneracy": 1, "lies": "161% above the host's phonon bands", "motion": "It mainly stretches C#1–H#2.", "shares_of_its_kinetic_energy": {"H#2": 0.93, "C#1": 0.07}, "moves_for_a_longest_of_1": {"C#1": "-0.04 -0.07 0.00", "H#2": "0.50 0.87 0.00"}, "changes_of_bonds_with_those_moves": {"C#1–H#2": 1.08}, "direction_of_H#2's_move": "90° from the c axis", "isotopes_in_r²SCAN": [{"change": "D in place of H at H#2", "wavenumber_cm⁻¹": 2145, "shift_cm⁻¹": -784.2, "ratio_of_H's_to_D's": 1.366}, {"change": "¹³C in place of ¹²C at C#1", "wavenumber_cm⁻¹": 2922, "shift_cm⁻¹": -7.9}], "anharmonic_in_r²SCAN": {"fundamental_cm⁻¹": 2806, "change_from_the_harmonic_%": -4.2, "first_overtone_cm⁻¹": 5488, "fundamental_with_D_cm⁻¹": 2079, "ratio_of_H's_to_D's": 1.35, "change_in_C#1–H#2_in_Å_and_energy_in_eV": ["-0.283 2.146", "-0.142 0.390", "0.000 0.000", "0.142 0.226", "0.283 0.706", "0.425 1.264"]}, "by_method_cm⁻¹": {"r²SCAN": 2929, "HSE06": 2965, "PBEsol": 2850, "RPBE": 2905}, "methods'_range_as_%_of_their_mean": 3.9}, {"r²SCAN_wavenumber_cm⁻¹": 1176, "degeneracy": 1, "lies": "5% above the host's phonon bands, but so near them that the longest longitudinal optical waves, which the cell lacks, may reach it", "motion": "H#2 moves across its bond to C#1: a bend, or wag.", "shares_of_its_kinetic_energy": {"H#2": 0.73, "C#1": 0.19}, "moves_for_a_longest_of_1": {"C#1": "-0.13 0.07 0.00", "H#2": "0.86 -0.51 0.00"}, "changes_of_bonds_with_those_moves": {"C#1–Si#3": 0.16}, "direction_of_H#2's_move": "90° from the c axis", "isotopes_in_r²SCAN": [{"change": "D in place of H at H#2", "no_value": "It then mixes with other modes, or no longer counts as local."}, {"change": "¹³C in place of ¹²C at C#1", "wavenumber_cm⁻¹": 1168, "shift_cm⁻¹": -7.8}], "by_method_cm⁻¹": {"r²SCAN": 1176, "HSE06": 1170, "PBEsol": 1129, "RPBE": 1144}, "methods'_range_as_%_of_their_mean": 4.1}], "light_atoms_in_r²SCAN": [{"atom": "H#2", "neighbours_Å": {"C#1": 1.107}, "principal_axes": [{"axis": "-0.50 -0.87 0.00", "force_constant_eV/Å²": 29.6, "own_wavenumber_cm⁻¹": 2828, "quartiles_cm⁻¹": [2930, 2930, 2930]}, {"axis": "-0.87 0.50 0.00", "force_constant_eV/Å²": 4.65, "own_wavenumber_cm⁻¹": 1120, "quartiles_cm⁻¹": [1090, 1180, 1180]}, {"axis": "0.00 0.00 1.00", "force_constant_eV/Å²": 3.36, "own_wavenumber_cm⁻¹": 953, "quartiles_cm⁻¹": [840, 1010, 1070]}], "harmonic_zero_point_energy_saved_by_D_meV": 87}, {"atom": "C#1", "neighbours_Å": {"H#2": 1.107, "Si#3": 1.816, "Si#4": 1.821, "Si#5": 1.822}, "principal_axes": [{"axis": "-1.00 0.09 0.01", "force_constant_eV/Å²": 40.2, "own_wavenumber_cm⁻¹": 955, "quartiles_cm⁻¹": [620, 960, 1010]}, {"axis": "0.09 0.99 -0.04", "force_constant_eV/Å²": 35.3, "own_wavenumber_cm⁻¹": 895, "quartiles_cm⁻¹": [400, 490, 640]}, {"axis": "0.01 0.04 1.00", "force_constant_eV/Å²": 34.2, "own_wavenumber_cm⁻¹": 880, "quartiles_cm⁻¹": [840, 840, 1070]}]}], "bonds_by_method_Å": {"C#1–H#2": {"r²SCAN": 1.107, "HSE06": 1.106, "PBEsol": 1.119, "RPBE": 1.111}}, "host_crystal": {"primitive_cell_Å": ["0.0000 0.0000 -2.9061", "3.8027 -6.5865 0.0000", "-7.6055 0.0000 0.0000"], "supercell_matrices": {"84 sites": [[2, 1, 0], [2, -1, -1], [-2, 0, -1]]}}, "run_times": ["r²SCAN relaxation, force constants and local modes, in VASP, in the small cell (85 atoms): 1,380 s on 16 vCPUs (AMD EPYC).", "HSE06 relaxation and displacements, in VASP, in the small cell (85 atoms): 839 s on 16 vCPUs (AMD EPYC).", "PBEsol relaxation and displacements, in VASP, in the small cell (85 atoms): 154 s on 16 vCPUs (AMD EPYC).", "RPBE relaxation and displacements, in VASP, in the small cell (85 atoms): 173 s on 16 vCPUs (AMD EPYC).", "r²SCAN single point at another spin, in VASP, in the small cell (85 atoms): 160 s on 16 vCPUs (AMD EPYC)."]}